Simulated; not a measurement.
{"subject": "Segregation of Pb to the Σ3 (112)[1-10] symmetric tilt boundary of Mo (bcc)", "series": ["Guests at the Σ3 (112)[1-10] symmetric tilt boundary of Mo (bcc), in which the guest changes", "Pb at the grain boundaries of Mo (bcc), in which the boundary changes", "Pb at the Σ3 (112)[1-10] symmetric tilt boundary of bcc metals, in which the host changes"], "method": "Plane-wave PAW r²SCAN, at a cutoff of 450 eV, with no spin–orbit coupling, zero-point energy or entropy. The periodic cell has 120 sites and one guest for every 0.73 nm² of the boundary, 8.9 Å from its images. Its size is fixed, and its second boundary, whose atoms are held, is 12.9 Å away. The learned potential PET-MAD proposed forms at the boundary from 18 starts. r²SCAN relaxed 3 of those forms, mostly the likeliest to be lowest. The perfect crystal, in a cell of 128 sites, was searched likewise. The starts had the guest both on sites and in holes, and an atom that it replaces goes to the perfect crystal. A guest beside a vacancy wasn't tried, and a large one may lie lower there. Relaxations ran to 0.015 eV/Å, looser than the program's default, on 6 k-points with a Gaussian smearing of 0.25 eV. Each energy is a single point on 30 k-points, at a smearing of 0.15 eV, with a search for lower electronic states, extrapolated to no smearing. In those the program solves a few k-points and interpolates to the rest, which isn't its default, and the search's trials take a coarser mesh. The other cells' meshes are about as dense. The other methods are such single points on r²SCAN's lowest structures, scaled to their own volume of Mo: PBEsol (300 eV, lengths × 0.9932) and RPBE (300 eV, lengths × 1.008). Neighbours are an element's atoms up to 1.25 times as far as its nearest. A segregation energy is a form's energy less that of the guest's lowest form in the perfect crystal, so a negative one means that the boundary binds it. Whether the guest would dissolve or precipitate isn't tested.", "known_errors": "In our tests on 14 cases in metals, twice the area moved the lowest segregation energy by 0.04 eV on average (6% of the mean size, and at most 0.20 eV), and the change in the work of separation by 0.05 eV on average (5% of the mean size, and at most 0.39 eV). Harder searches on other potentials found a form over 0.05 eV lower, in the bulk or at the boundary, in none of 40 random cases, and on the faces in 1 of 40.", "lab_check": "This sort missed its lab check, of segregation energies in metals. Differences between guests' enthalpies in one metal were off by 0.43 eV, or 139% of their measured size. The median of three of our higher-energy boundaries stood for a polycrystal. Ours is the lowest site's energy at 0 K, while a measurement is made hot, and averages over many sites.", "clean_boundary": {"method": "r²SCAN", "crystal": "bcc", "sigma": 3, "disorientation_deg": 60.0, "energy_J_m2": 0.627, "excess_volume_A": 0.07, "work_of_separation_J_m2": 5.64, "roomiest_hole_radius_A": 1.95, "roomiest_hole_radius_in_the_bulk_A": 1.76, "repeat_in_coincidence_cells": 1, "found_by": "A search of 3,682 trials on interatomic potentials, ranked by the learned PET-MAD, varied the grains' slide, the boundary's number of atoms and its repeat, at the crystal's composition. r²SCAN relaxed the lowest candidates, and this is the lowest of those that ended soundly, or the simplest that ties with it."}, "in_the_perfect_crystal": [{"form": "in place of Mo", "r²SCAN": {"site_without_the_guest": {"neighbours": "14 Mo at a mean 2.91 Å", "Voronoi_volume_A3": 15.6}, "guest_to_neighbours_A": {"Mo": [2.82, 2.82, 2.82, 2.82, 2.82, 2.82, 2.82, 2.82, 3.15, 3.15, 3.15, 3.15, 3.15, 3.15]}, "guest_Voronoi_volume_A3": 16.8, "largest_move_of_the_host_A": 0.09, "guest_Bader_charge_e": -0.39}}], "at_the_boundary": [{"form": "in place of Mo, on the plane (the roomiest site)", "such_places_per_nm2": 8.22, "r²SCAN": {"site_without_the_guest": {"neighbours": "14 Mo at a mean 2.94 Å", "Voronoi_volume_A3": 16.2}, "guest_to_neighbours_A": {"Mo": [2.82, 2.83, 2.83, 2.86, 2.86, 2.87, 2.87, 2.88, 3.13, 3.13, 3.14, 3.14, 3.25, 3.26]}, "guest_Voronoi_volume_A3": 17.4, "largest_move_of_the_host_A": 0.17, "guest_Bader_charge_e": -0.4, "segregation_energy_eV": -0.41}}, {"form": "in place of Mo, 1.4 Å from the plane", "such_places_per_nm2": 16.45, "r²SCAN": {"site_without_the_guest": {"neighbours": "13 Mo at a mean 2.89 Å", "Voronoi_volume_A3": 15.9}, "guest_to_neighbours_A": {"Mo": [2.76, 2.81, 2.81, 2.83, 2.84, 2.86, 2.86, 2.87, 3.13, 3.13, 3.14, 3.16, 3.16]}, "guest_Voronoi_volume_A3": 17.2, "largest_move_of_the_host_A": 0.16, "guest_Bader_charge_e": -0.4, "segregation_energy_eV": -0.4}}, {"form": "in place of Mo, 2.6 Å from the plane (the tightest site)", "such_places_per_nm2": 16.45, "r²SCAN": {"site_without_the_guest": {"neighbours": "14 Mo at a mean 2.91 Å", "Voronoi_volume_A3": 15.6}, "guest_to_neighbours_A": {"Mo": [2.81, 2.81, 2.82, 2.82, 2.83, 2.84, 2.84, 2.84, 3.12, 3.12, 3.15, 3.15, 3.18, 3.19]}, "guest_Voronoi_volume_A3": 16.9, "largest_move_of_the_host_A": 0.13, "guest_Bader_charge_e": -0.4, "segregation_energy_eV": -0.06}}], "lowest_form": {"segregation_energy_eV": {"r²SCAN": -0.41, "PBEsol": -0.37, "RPBE": -0.38}, "agreement": "The methods agree on the sign. In r²SCAN, PBEsol and RPBE the boundary binds the guest. They span 0.04 eV, or 10% of the largest."}, "cohesion": {"method": "The cell is parted at the weakest cut that was found for the clean boundary (others may be as weak) by 13 Å of vacuum, with a dipole correction, and relaxed. The change in the work of separation is the guest's energy on the faces less that in its lowest form at the boundary (Rice and Wang's measure), so a positive one strengthens it and a negative one embrittles it. This is ideal brittle parting, with no plasticity, and it matters only as far as the guest gathers there. r²SCAN relaxed 2 of the potential's forms on the faces.", "lab_check": "This sort passed its lab check, of the sign of a guest's effect on cohesion in metals. Most of those measurements are loose, and the size of the change is unchecked.", "with_the_guest_in_its_lowest_form_on_or_just_under_either_face": {"form": "in place of Mo, 0.6 Å beyond the outermost plane of a face", "r²SCAN": {"site_without_the_guest": {"neighbours": "8 Mo at a mean 2.80 Å"}, "guest_off_that_site_A": 0.63, "guest_to_neighbours_A": {"Mo": [2.86, 2.92, 3.04, 3.05, 3.11, 3.25, 3.25, 3.57]}, "largest_move_of_the_host_A": 0.14, "guest_Bader_charge_e": -0.27, "change_in_work_function_eV": 0.03, "segregation_energy_eV": -3.78}, "change_in_work_of_separation_eV_per_guest": {"r²SCAN": -3.37, "PBEsol": -3.31, "RPBE": -3.3}, "at_this_coverage": {"r²SCAN": {"J_m2": -0.74, "percent_of_the_clean_work": -13.1}}, "agreement": "The methods agree on the sign. In r²SCAN, PBEsol and RPBE it lowers the work of separation of the boundary. They span 0.07 eV, or 2% of the largest."}, "with_the_guest_left_where_that_cut_finds_it": "the same form"}, "structure": {"about": "The lowest form at the boundary, relaxed in r²SCAN, in Å, from the guest outwards. The boundary is normal to z.", "cell": [[8.912, 0.0, 0.0], [4.456, 8.186, 0.0], [0.0, 0.0, 25.87]], "atoms": "Pb 0.00 0.00 0.00; Mo 0.00 -2.82 0.00; Mo 0.00 -0.84 -2.70; Mo 0.00 -0.84 2.70; Mo -2.28 1.02 1.40; Mo 2.28 1.02 1.40; Mo -2.28 1.04 -1.40; Mo 2.28 1.03 -1.40; Mo 0.00 2.88 0.00; Mo 2.23 -1.74 -1.36; Mo -2.23 -1.74 -1.36; Mo 2.22 -1.75 1.36; Mo -2.22 -1.75 1.36; Mo 0.00 1.90 2.64; Mo 0.00 1.91 -2.64; Mo 0.00 -3.57 -2.62; Mo 0.00 -3.58 2.63; Mo 4.46 0.07 0.00; Mo -2.24 0.10 -3.93; Mo -2.24 0.09 3.93; Mo 2.24 0.10 -3.93; Mo 2.24 0.09 3.93; Mo 2.22 3.72 1.37; Mo -2.22 3.73 1.37; Mo -2.22 3.74 -1.37; Mo 2.22 3.74 -1.37; Mo -4.45 -2.63 0.00; Mo -2.23 -2.63 -3.91; Mo 2.24 -2.63 -3.91; Mo -2.23 -2.64 3.91; Mo 2.23 -2.64 3.91; Mo -4.45 -0.83 -2.62; Mo -4.45 -0.84 2.62; Mo 4.45 2.78 0.00; Mo 0.00 1.00 5.20; Mo 0.00 1.01 -5.20; Mo -2.22 2.83 3.93; Mo 2.22 2.83 3.93; Mo -2.22 2.83 -3.93; Mo 2.22 2.84 -3.93; Mo 0.00 -1.73 -5.20; Mo 0.00 -1.73 5.20; Mo 4.46 1.90 2.63; Mo 4.46 1.91 -2.63; Mo -4.45 -3.54 -2.62; Mo -4.45 -3.55 2.62; Mo 0.00 3.72 5.18; Mo 0.00 3.73 -5.18; Mo -2.22 -0.82 6.48; Mo -2.22 -0.82 -6.48; Mo 2.23 -0.82 -6.48; Mo 2.23 -0.82 6.48; Mo 4.46 1.00 5.19; Mo 4.46 1.00 -5.19; Mo -4.45 -1.73 -5.20; Mo -4.45 -1.74 5.20; Mo -2.22 1.91 6.48; Mo -2.22 1.91 -6.48; Mo 2.23 1.91 6.48; Mo 2.23 1.91 -6.48; Mo -2.22 -3.54 -6.48; Mo -2.22 -3.55 6.48; Mo 2.23 -3.54 -6.48; Mo 2.23 -3.55 6.48; Mo 0.00 0.08 7.77; Mo 0.00 0.09 -7.77; Mo 4.46 3.72 5.19; Mo 4.46 3.73 -5.19; Mo 0.00 -2.64 -7.77; Mo 0.01 -2.65 7.77; Mo 0.00 2.82 7.77; Mo 0.00 2.82 -7.77; Mo 4.46 0.09 -7.77; Mo 4.46 0.09 7.77; Mo -4.45 -2.64 -7.77; Mo -4.45 -2.65 7.76; Mo -2.22 0.99 9.04; Mo -2.22 0.99 -9.05; Mo 2.23 0.99 9.04; Mo 2.23 0.99 -9.05; Mo 4.46 2.81 7.77; Mo 4.46 2.82 -7.77; Mo -2.22 -1.74 9.05; Mo -2.22 -1.74 -9.05; Mo 2.23 -1.74 9.05; Mo 2.23 -1.74 -9.05; Mo -2.22 3.72 9.05; Mo 2.23 3.72 9.05; Mo -2.22 3.72 -9.05; Mo 2.23 3.72 -9.05; Mo 0.01 -0.81 10.33; Mo 0.01 -0.81 -10.33; Mo 0.01 1.92 10.33; Mo 0.01 1.92 -10.33; Mo 0.01 -3.54 10.33; Mo 0.01 -3.54 -10.33; Mo -4.45 -0.81 10.33; Mo -4.45 -0.81 -10.33; Mo 4.46 1.92 10.33; Mo 4.46 1.92 -10.33; Mo -2.22 0.09 11.58; Mo -2.22 0.09 -11.58; Mo -4.45 -3.54 10.33; Mo -4.45 -3.54 -10.33; Mo 2.24 0.09 11.58; Mo 2.24 0.09 -11.58; Mo -2.22 -2.64 11.58; Mo -2.22 -2.64 -11.58; Mo 2.24 -2.64 11.58; Mo 2.24 -2.64 -11.58; Mo -2.22 2.82 11.58; Mo -2.22 2.82 -11.58; Mo 2.24 2.82 11.58; Mo 2.24 2.82 -11.58; Mo 0.01 1.01 12.93; Mo 0.01 -1.71 12.93; Mo 0.01 3.74 12.93; Mo 4.46 1.01 12.93; Mo -4.45 -1.71 12.93; Mo 4.46 3.74 12.93"}, "run_times": ["relaxations with the learned potential PET-MAD, which propose the guest's sites, 3 runs (120 to 128 atoms): 56 to 154 s each on 16 vCPUs (AMD EPYC, Intel Xeon).", "r²SCAN relaxation, 9 runs (120 to 129 atoms): 177 to 640 s each on 8 vCPUs (AMD EPYC, AMD EPYC 9755, Intel Xeon).", "r²SCAN single point, with a search for lower electronic states, in the DFT code, 6 runs (120 to 128 atoms): 340 to 1,172 s each on 16 vCPUs (AMD EPYC, AMD EPYC 9755, Intel Xeon).", "PBEsol stresses of the perfect crystal, for its lattice, in the DFT code (1 atoms): 5 s on 16 vCPUs (AMD EPYC).", "PBEsol single point, with a search for lower electronic states, in the DFT code, 2 runs (120 to 128 atoms): 22 to 30 s each on one H100.", "PBEsol single point, with a search for lower electronic states, in the DFT code, 3 runs (120 to 128 atoms): 144 to 314 s each on 16 vCPUs (AMD EPYC, Intel Xeon).", "RPBE stresses of the perfect crystal, for its lattice, in the DFT code (1 atoms): 4 s on 16 vCPUs (AMD EPYC).", "RPBE single point, with a search for lower electronic states, in the DFT code, 2 runs (120 to 128 atoms): 19 to 37 s each on one H100.", "RPBE single point, with a search for lower electronic states, in the DFT code, 3 runs (120 to 128 atoms): 100 to 316 s each on 16 vCPUs (AMD EPYC, Intel Xeon).", "r²SCAN relaxation, in which at least one calculation stopped for want of memory, 4 runs: 344 to 1,267 s each on 8 vCPUs (AMD EPYC, AMD EPYC 9755).", "r²SCAN relaxation (120 atoms): 177 s on 16 vCPUs (AMD EPYC).", "r²SCAN relaxation, 3 runs (120 to 121 atoms): 18 to 21 s each on one H100.", "r²SCAN single point, with a search for lower electronic states, in the DFT code (120 atoms): 69 s on one H200.", "r²SCAN single point, with a search for lower electronic states, in the DFT code, 2 runs (120 to 121 atoms): 77 to 78 s each on one H100.", "PBEsol single point, with a search for lower electronic states, in the DFT code (120 atoms): 33 s on one H200.", "RPBE single point, with a search for lower electronic states, in the DFT code (120 atoms): 29 s on one H200."]}